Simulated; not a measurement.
{"title": "Ordered monolayers of R–NH₂ (R = dodecyl) on bare tetragonal SrTiO₃(001), TiO₂-ended", "method": "Plane-wave PAW DFT in VASP 6.6.1, at 0 K with no vibrations. rev-vdW-DF2 relaxed the structures, and r²SCAN+rVV10, optB88-vdW and BEEF-vdW are single points on those. The three vdW-DFs use VASP's recommended PAW datasets at 500 eV, and r²SCAN+rVV10 harder ones at 600 eV. The single points have real-space projectors, a dipole correction and on a metal a finer mesh of k-points than the relaxations. Smearing is Gaussian, of 0.15 eV on a metal and otherwise 0.03, and energies are extrapolated to none. At each density, rigid molecules with extended chains were packed from random starts, the learned potential PET-MAD-S with D3 relaxed and varied the best of those, and DFT relaxed the lowest few. The free molecule is the lowest of up to four conformers, with its chain extended. A second search on the potential began from the lowest arrangements of the heads and their protons that it had found with ethyl tails.", "known_errors": "This kind of calculation missed our marks against measured monolayers, each of which was compared at its measured density, or else at the one with the lowest energy per molecule. For 33 layers the change of work function was off by 0.5 to 0.6 eV (69 to 87%, by the functional), mostly too negative, which is about as poor as guessing one value. Only 8 of those were measured from a clean face, and there rev-vdW-DF2 was off by 0.4 eV (56%). The tilts of 22 were off by 23° (109%), mostly too large. The thicknesses of 13 were off by 18%, and the densities of 18 by 19%, both mostly too small. The energies are unchecked. A second, harder search of 55 random layers found a packing over 0.1 eV lower for 3 of them, by up to 0.3 eV (16%). It moved their changes of work function, which depend strongly on the packing, by about 0.14 eV (12%) on average, and by up to 1.6 eV. Finer k-points moved 16 layers' energies by at most 0.02 eV (0.3% on average). The layer is a perfect crystal with at most three molecules in its cell, on a flat face. So small a cell can space the heads unevenly, which overstates a layer's crowding. A real layer has disordered chains, domains and pinholes, and may rebuild the face, as thiolates do on Cu, Ag and Au by binding adatoms. The search started from the stated form of the head, with acidic protons free to move, so another form may be lower. No barrier to forming the layer, or to its falling apart, was calculated. The energies leave out the entropy that a gas loses on binding, and any solvent, so they don't by themselves say which density forms. ", "face": {"name": "bare tetragonal SrTiO₃(001), TiO₂-ended", "made": "The slab was cut from the bulk crystal, with 5 planes, of which the lowest 2 are held. Its back is bare and relaxed. It keeps the lattice constants of r²SCAN+rVV10, and was relaxed again in each layer's own cell.", "caveat": "This slab is the plain cut of the crystal's low-temperature form, and leaves out any reconstruction of the real face."}, "molecule": {"formula": "C₁₂H₂₇N", "smiles": "NCCCCCCCCCCCC", "R": "dodecyl"}, "equation": "R–NH₂ → RNH₂*", "notation": "* marks what is on the face, and a negative energy is downhill from the clean face and the gas. A tilt is from the face's normal, and the thickness runs from the clean face's highest atom to each molecule's highest, both other than H, and is averaged over the cell's molecules. The change of work function is that of the vacuum level over the face, against that under the slab. It leaves out band bending.", "layers": [{"molecules_per_nm²": 4.95, "area_per_molecule_Å²": 20.2, "molecules_in_the_cell": 3, "k_points": "3×2", "energy_of_the_equation_per_molecule_eV": {"rev-vdW-DF2": -1.97, "r²SCAN+rVV10": -2.07, "optB88-vdW": -2.45, "BEEF-vdW": -1.57}, "energy_per_area_in_rev-vdW-DF2_eV_per_nm²": -9.7, "change_of_work_function_eV": {"rev-vdW-DF2": -2.89, "r²SCAN+rVV10": -2.89, "optB88-vdW": -2.9, "BEEF-vdW": -2.88}, "tilt_of_each_tail_degrees": [26, 28, 28], "thickness_Å": 15.7, "gauche_bonds_within_the_cell's_tails": 0, "each_molecule's_bonds_to_the_face_Å": ["N–Ti 2.30", "N–Ti 2.28", "N–Ti 2.27"], "packings_relaxed_with_the_potential": 236, "DFT's_other_packings_above_it_eV_per_molecule": [0.13, 0.26]}, {"molecules_per_nm²": 3.3, "area_per_molecule_Å²": 30.3, "molecules_in_the_cell": 1, "k_points": "3×3", "energy_of_the_equation_per_molecule_eV": {"rev-vdW-DF2": -2.08, "r²SCAN+rVV10": -2.2, "optB88-vdW": -2.55, "BEEF-vdW": -1.7}, "energy_per_area_in_rev-vdW-DF2_eV_per_nm²": -6.9, "change_of_work_function_eV": {"rev-vdW-DF2": -2.24, "r²SCAN+rVV10": -2.25, "optB88-vdW": -2.25, "BEEF-vdW": -2.25}, "tilt_of_each_tail_degrees": [55], "thickness_Å": 10.8, "gauche_bonds_within_the_cell's_tails": 0, "each_molecule's_bonds_to_the_face_Å": ["N–Ti 2.24"], "packings_relaxed_with_the_potential": 233, "DFT's_other_packings_above_it_eV_per_molecule": [0.01, 0.01]}], "between_the_densities": {"molecules_per_nm²_with_the_lowest_energy_per_molecule": {"rev-vdW-DF2": 3.3, "r²SCAN+rVV10": 3.3, "optB88-vdW": 3.3, "BEEF-vdW": 3.3}, "one_density_is_within_0.05_eV_of_the_lowest_in_every_method": true, "energy_of_each_added_molecule_eV": {"from 3.30 to 4.95 per nm²": {"rev-vdW-DF2": -1.7, "r²SCAN+rVV10": -1.8, "optB88-vdW": -2.2, "BEEF-vdW": -1.3}}, "note": "An added molecule's energy is a small difference between two layers, which magnifies their errors several times."}, "structure_of_one_layer": {"molecules_per_nm²": 4.95, "cell_Å": [[5.502, 0.0, 0.0], [0.0, 11.005, 0.0], [0.0, 0.0, 42.0]], "atoms_Å": ["Ti 2.75 2.67 1.09 held", "Ti 5.50 10.92 1.09 held", "O 1.37 1.44 1.02 held", "O 4.13 4.18 1.00 held", "O 4.11 1.43 1.01 held", "O 1.38 4.19 1.01 held", "Sr 5.50 2.71 2.84 held", "Sr 2.74 10.96 2.84 held", "O 2.76 2.79 2.94 held", "O 5.49 0.02 2.94 held", "Ti 5.49 10.96 4.94", "Ti 2.76 2.69 4.94", "O 3.95 4.31 4.91", "O 1.54 1.25 4.90", "O 1.21 4.01 4.97", "O 4.29 1.56 4.92", "Sr 2.75 11.04 6.99", "Sr 5.50 2.76 7.00", "O 0.03 0.01 6.88", "O 2.78 2.73 6.90", "Ti 2.76 2.87 8.82", "Ti 5.50 11.09 8.81", "O 1.34 1.34 8.88", "O 4.15 4.06 8.93", "O 4.10 1.28 8.87", "O 1.40 4.11 8.81", "Ti 2.75 8.17 1.09 held", "Ti 5.50 5.42 1.09 held", "O 1.37 6.94 1.02 held", "O 4.13 9.68 1.00 held", "O 4.11 6.93 1.01 held", "O 1.38 9.69 1.01 held", "Sr 5.50 8.21 2.84 held", "Sr 2.74 5.46 2.84 held", "O 2.76 8.29 2.94 held", "O 5.49 5.52 2.94 held", "Ti 5.47 5.44 4.93", "Ti 2.75 8.20 4.88", "O 3.97 9.81 4.95", "O 1.52 6.75 4.90", "O 1.23 9.50 4.91", "O 4.28 7.06 4.88", "Sr 2.72 5.49 6.94", "Sr 5.50 8.28 6.91", "O -0.09 5.53 6.90", "O 2.75 8.18 6.85", "Ti 2.74 8.30 8.68", "Ti 5.48 5.63 8.83", "O 1.34 6.87 8.80", "O 4.14 9.53 8.72", "O 4.06 6.82 9.01", "O 1.41 9.58 8.86", "N 5.26 -0.68 10.97", "C 6.31 -0.69 11.98", "C 6.02 -1.52 13.23", "C 7.15 -1.40 14.24", "C 6.91 -2.07 15.59", "C 8.08 -1.84 16.54", "C 7.92 -2.43 17.93", "C 9.15 -2.17 18.81", "C 9.05 -2.73 20.22", "C 10.30 -2.46 21.05", "C 10.24 -3.01 22.48", "C 11.52 -2.75 23.27", "C 11.48 -3.32 24.69", "H 4.36 -0.36 11.35", "H 5.09 -1.61 10.56", "H 7.22 -1.06 11.47", "H 6.52 0.35 12.28", "H 5.07 -1.16 13.69", "H 5.85 -2.58 12.95", "H 8.08 -1.82 13.79", "H 7.36 -0.33 14.41", "H 5.98 -1.66 16.04", "H 6.73 -3.15 15.46", "H 8.26 -0.74 16.63", "H 9.00 -2.24 16.07", "H 7.75 -3.53 17.85", "H 7.02 -2.01 18.42", "H 10.04 -2.59 18.31", "H 9.32 -1.08 18.86", "H 8.86 -3.82 20.18", "H 8.17 -2.29 20.73", "H 11.18 -2.90 20.53", "H 10.49 -1.37 21.09", "H 10.04 -4.10 22.44", "H 9.38 -2.56 23.01", "H 12.38 -3.20 22.72", "H 11.72 -1.66 23.31", "H 11.28 -4.40 24.68", "H 12.42 -3.15 25.23", "H 10.67 -2.84 25.28", "N 2.65 2.31 11.03", "C 3.79 2.55 11.92", "C 3.71 1.86 13.28", "C 4.90 2.19 14.18", "C 4.83 1.53 15.56", "C 6.07 1.83 16.41", "C 6.00 1.23 17.82", "C 7.25 1.50 18.65", "C 7.17 0.93 20.07", "C 8.43 1.21 20.90", "C 8.35 0.65 22.32", "C 9.60 0.94 23.15", "C 9.52 0.38 24.58", "H 1.76 2.61 11.44", "H 2.55 1.32 10.76", "H 4.69 2.22 11.36", "H 3.87 3.64 12.07", "H 2.77 2.16 13.79", "H 3.64 0.76 13.14", "H 5.83 1.88 13.67", "H 4.97 3.29 14.30", "H 3.93 1.89 16.09", "H 4.71 0.44 15.45", "H 6.21 2.92 16.49", "H 6.97 1.44 15.90", "H 5.84 0.13 17.75", "H 5.11 1.63 18.34", "H 8.13 1.08 18.14", "H 7.42 2.59 18.70", "H 7.00 -0.16 20.02", "H 6.29 1.36 20.59", "H 9.31 0.77 20.39", "H 8.61 2.30 20.94", "H 8.18 -0.44 22.28", "H 7.47 1.08 22.83", "H 10.48 0.50 22.64", "H 9.78 2.03 23.19", "H 9.35 -0.71 24.57", "H 10.44 0.57 25.14", "H 8.68 0.84 25.13", "N 5.76 5.41 11.07", "C 7.03 5.80 11.70", "C 7.11 5.38 13.17", "C 8.39 5.76 13.92", "C 8.38 5.24 15.36", "C 9.64 5.54 16.17", "C 9.58 4.97 17.59", "C 10.84 5.23 18.43", "C 10.75 4.65 19.84", "C 12.00 4.90 20.69", "C 11.90 4.31 22.10", "C 13.15 4.54 22.94", "C 13.04 3.93 24.34", "H 4.95 5.87 11.52", "H 5.61 4.40 11.11", "H 7.84 5.36 11.09", "H 7.13 6.90 11.60", "H 6.24 5.81 13.71", "H 6.98 4.28 13.23", "H 9.27 5.35 13.39", "H 8.51 6.86 13.92", "H 7.50 5.65 15.89", "H 8.23 4.14 15.34", "H 9.80 6.64 16.22", "H 10.53 5.13 15.65", "H 9.41 3.87 17.53", "H 8.70 5.38 18.12", "H 11.72 4.80 17.91", "H 11.02 6.32 18.49", "H 10.57 3.56 19.78", "H 9.87 5.07 20.35", "H 12.88 4.47 20.17", "H 12.19 5.99 20.75", "H 11.70 3.23 22.03", "H 11.03 4.75 22.61", "H 14.03 4.11 22.42", "H 13.35 5.63 23.02", "H 12.84 2.85 24.29", "H 13.97 4.07 24.92", "H 12.22 4.39 24.91"]}, "run_times": ["rev-vdW-DF2 relaxation of a molecule in VASP, with the learned potential PET-MAD-S choosing the steps, 2 runs (40 atoms): 335 to 375 s each on 32 vCPUs (AMD EPYC).", "single points of a molecule in VASP, in rev-vdW-DF2, optB88-vdW, BEEF-vdW (40 atoms): 439 s on 32 vCPUs (AMD EPYC).", "single points of a molecule in VASP, in r²SCAN+rVV10 (40 atoms): 391 s on 32 vCPUs (AMD EPYC).", "search over packings with the learned potential PET-MAD-S and D3, 6 runs (82 to 172 atoms): 345 to 1,327 s each on 32 vCPUs (AMD EPYC, Intel Xeon).", "rev-vdW-DF2 relaxation in VASP, with the learned potential PET-MAD-S choosing the steps, 9 runs (52 to 172 atoms): 335 to 1,893 s each on 32 vCPUs (AMD EPYC, Intel Xeon).", "single points in VASP, in rev-vdW-DF2, optB88-vdW, BEEF-vdW, 3 runs (52 to 172 atoms): 448 to 1,214 s each on 32 vCPUs (AMD EPYC, Intel Xeon).", "single points in VASP, in r²SCAN+rVV10, 4 runs (26 to 172 atoms): 439 to 1,961 s each on 32 vCPUs (AMD EPYC).", "single points in VASP, in rev-vdW-DF2, with spin, 2 runs (66 to 172 atoms): 322 to 1,114 s each on 32 vCPUs (AMD EPYC).", "search over packings with the learned potential PET-MAD-S and D3, 6 runs (36 to 66 atoms): 133 to 455 s each on 16 vCPUs (AMD EPYC, Intel Xeon).", "rev-vdW-DF2 relaxation in VASP, with the learned potential PET-MAD-S choosing the steps, 2 runs (26 atoms): 389 to 424 s each on 16 vCPUs (AMD EPYC, Intel Xeon).", "single points in VASP, in rev-vdW-DF2, optB88-vdW, BEEF-vdW (26 atoms): 370 s on 16 vCPUs (AMD EPYC)."]}